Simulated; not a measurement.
{"series": "Ordered monolayers: R = octadecyl; Si–H* + R–C≡CH → Si–CH=CHR*", "what_changes": "the face", "about": "These values are gathered from the members' own records, and the series may have further members that aren't given here. A pair of members is compared in the methods that have both. The methods disagree on it if two put it in opposite orders, each by more than any stated margin, and it's otherwise too close to tell if one is within that margin. Signs are counted likewise. A percentage is null where the mean size is within the margin. Agreement between methods doesn't show that they're right.", "quantities": [{"quantity": "the energy of the equation, per molecule, in eV", "methods_and_checks": ["Plane-wave PAW DFT in VASP 6.6.1, at 0 K with no vibrations. rev-vdW-DF2 relaxed the structures, and r²SCAN+rVV10, optB88-vdW and BEEF-vdW are single points on those. Each member's value is that of its density nearest to close packing, of up to three, leaving out any so crowded that a sparser layer is over 0.1 eV lower per molecule and lower even per area, and if possible any with an unbound molecule. Its note gives that density, which also moves its values. These calculations missed our marks against measured monolayers, as their changes of work function are off by 69 to 87%, mostly too negative, and their energies are unchecked. A second, harder search of 55 random layers found a packing over 0.1 eV lower for 3 of them, by up to 0.3 eV (16%). It moved their changes of work function, which depend strongly on the packing, by about 0.14 eV (12%) on average, and by up to 1.6 eV."], "members": [{"member": "Si(100)-(2×1), with one H on each dimer atom", "note": "At 3.38 molecules per nm².", "rev-vdW-DF2": -3.48, "r²SCAN+rVV10": -3.59, "optB88-vdW": -4.11, "BEEF-vdW": -2.75}, {"member": "Si(110), with one H on each top Si atom", "note": "At 4.79 molecules per nm².", "rev-vdW-DF2": -3.45, "r²SCAN+rVV10": -3.56, "optB88-vdW": -4.08, "BEEF-vdW": -2.82}, {"member": "Si(111), with one H on each top Si atom", "note": "At 3.91 molecules per nm².", "rev-vdW-DF2": -3.51, "r²SCAN+rVV10": -3.61, "optB88-vdW": -4.13, "BEEF-vdW": -3.07}], "agreement": {"margin": 0.1, "all methods": {"on_each_member's_sign": {"agree": 3, "disagree": 0}, "on_each_pair's_order": {"agree": 0, "disagree": 0, "too_close_to_tell": 3}}, "r²SCAN+rVV10 against rev-vdW-DF2": {"on_each_member's_sign": {"agree": 3, "disagree": 0}, "on_each_pair's_order": {"agree": 0, "disagree": 0, "too_close_to_tell": 3}, "mean_difference": -0.107, "mean_absolute_difference_as_percent_of_the_mean_size": 3.1, "mean_absolute_difference_in_changes_between_members_as_percent_of_their_mean_size": null}, "optB88-vdW against rev-vdW-DF2": {"on_each_member's_sign": {"agree": 3, "disagree": 0}, "on_each_pair's_order": {"agree": 0, "disagree": 0, "too_close_to_tell": 3}, "mean_difference": -0.627, "mean_absolute_difference_as_percent_of_the_mean_size": 18.0, "mean_absolute_difference_in_changes_between_members_as_percent_of_their_mean_size": null}, "BEEF-vdW against rev-vdW-DF2": {"on_each_member's_sign": {"agree": 3, "disagree": 0}, "on_each_pair's_order": {"agree": 0, "disagree": 0, "too_close_to_tell": 3}, "mean_difference": 0.6, "mean_absolute_difference_as_percent_of_the_mean_size": 17.2, "mean_absolute_difference_in_changes_between_members_as_percent_of_their_mean_size": null}}}, {"quantity": "the change of work function, in eV", "methods_and_checks": ["Plane-wave PAW DFT in VASP 6.6.1, at 0 K with no vibrations. rev-vdW-DF2 relaxed the structures, and r²SCAN+rVV10, optB88-vdW and BEEF-vdW are single points on those. Each member's value is that of its density nearest to close packing, of up to three, leaving out any so crowded that a sparser layer is over 0.1 eV lower per molecule and lower even per area, and if possible any with an unbound molecule. Its note gives that density, which also moves its values. These calculations missed our marks against measured monolayers, as their changes of work function are off by 69 to 87%, mostly too negative, and their energies are unchecked. A second, harder search of 55 random layers found a packing over 0.1 eV lower for 3 of them, by up to 0.3 eV (16%). It moved their changes of work function, which depend strongly on the packing, by about 0.14 eV (12%) on average, and by up to 1.6 eV."], "members": [{"member": "Si(100)-(2×1), with one H on each dimer atom", "note": "At 3.38 molecules per nm².", "rev-vdW-DF2": -0.86, "r²SCAN+rVV10": -0.87, "optB88-vdW": -0.85, "BEEF-vdW": -0.87}, {"member": "Si(110), with one H on each top Si atom", "note": "At 4.79 molecules per nm².", "rev-vdW-DF2": -0.97, "r²SCAN+rVV10": -1.0, "optB88-vdW": -0.96, "BEEF-vdW": -0.96}, {"member": "Si(111), with one H on each top Si atom", "note": "At 3.91 molecules per nm².", "rev-vdW-DF2": -0.98, "r²SCAN+rVV10": -1.0, "optB88-vdW": -0.98, "BEEF-vdW": -0.98}], "agreement": {"margin": 0.3, "all methods": {"on_each_member's_sign": {"agree": 3, "disagree": 0}, "on_each_pair's_order": {"agree": 0, "disagree": 0, "too_close_to_tell": 3}}, "r²SCAN+rVV10 against rev-vdW-DF2": {"on_each_member's_sign": {"agree": 3, "disagree": 0}, "on_each_pair's_order": {"agree": 0, "disagree": 0, "too_close_to_tell": 3}, "mean_difference": -0.02, "mean_absolute_difference_as_percent_of_the_mean_size": 2.1, "mean_absolute_difference_in_changes_between_members_as_percent_of_their_mean_size": null}, "optB88-vdW against rev-vdW-DF2": {"on_each_member's_sign": {"agree": 3, "disagree": 0}, "on_each_pair's_order": {"agree": 0, "disagree": 0, "too_close_to_tell": 3}, "mean_difference": 0.00667, "mean_absolute_difference_as_percent_of_the_mean_size": 0.7, "mean_absolute_difference_in_changes_between_members_as_percent_of_their_mean_size": null}, "BEEF-vdW against rev-vdW-DF2": {"on_each_member's_sign": {"agree": 3, "disagree": 0}, "on_each_pair's_order": {"agree": 0, "disagree": 0, "too_close_to_tell": 3}, "mean_difference": 0.0, "mean_absolute_difference_as_percent_of_the_mean_size": 0.7, "mean_absolute_difference_in_changes_between_members_as_percent_of_their_mean_size": null}}}]}